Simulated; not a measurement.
{"material": "amorphous Si₅₄Y₃₇Ti₉ oxynitride with 17% N", "family": "silicate, aluminate and oxynitride glasses", "design": {"Al": 0, "Mg": 0, "Sr": 0, "La": 0, "Y": 37, "Sc": 0, "Ta": 0, "Ti": 9, "nitrogen": 17}, "nominal_atomic_percent": {"Si": 20.2, "Y": 13.84, "Ti": 3.37, "O": 51.95, "N": 10.64}, "method": "One small cell of this glass, which a learned potential quenched from the melt. r²SCAN in the DFT code relaxed the atoms without spin, in a cell whose volume the potential had set, and HSE06 was run on the result. A gap lies between a cell's highest filled and lowest empty levels at Γ, so tail and defect states count. The formation energy is from the elements' crystals and O₂ and N₂ molecules, with no correction. The quench is many orders of magnitude faster than any real melt's, and the glass has no hydrogen or pores, so a deposited film may be denser or lighter. This composition may crystallise, unmix or lose nitrogen when it is really melted.", "check_against_measurements": "None of these values has been checked against measurements.", "atoms_in_the_cell": {"N": 9, "O": 43, "Si": 17, "Ti": 3, "Y": 11}, "shows_crystalline_order": false, "formation_energy_ev_per_atom": -2.906, "r2scan_gap_ev": 2.344, "hse06_gap_ev": 3.448, "relaxation": {"converged": true, "steps": 8, "energy_change_ev": -0.15, "largest_force_left_ev_per_angstrom": 0.037}, "structure_from_the_learned_potential": {"cubic_cell_side_angstrom": 10.293, "positions_angstrom": {"N": [[6.146, 5.553, 7.157], [3.634, 5.174, 3.272], [2.628, 5.216, 8.16], [5.796, 7.437, 4.913], [1.979, 4.686, 1.216], [3.642, 2.017, 7.677], [3.163, 3.443, 5.539], [3.916, 1.068, 4.885], [1.205, 0.131, 5.436]], "O": [[8.754, 6.685, 0.562], [4.452, 0.66, 1.313], [1.394, 5.29, 4.692], [9.829, 6.083, 2.662], [9.096, 0.911, 9.098], [8.502, 7.525, 8.211], [3.684, 8.081, 9.969], [9.173, 10.293, 3.888], [1.287, 2.551, 9.914], [5.302, 7.909, 2.222], [6.314, 4.838, 4.53], [7.897, 5.138, 9.16], [4.678, 4.083, 1.131], [3.663, 6.16, 5.759], [9.565, 8.555, 6.027], [2.988, 2.513, 2.599], [1.345, 7.528, 8.788], [6.214, 0.519, 9.277], [0.527, 2.67, 4.023], [0.306, 5.067, 9.394], [2.278, 0.171, 3.107], [5.9, 2.512, 5.906], [7.766, 1.669, 1.048], [0.125, 6.138, 7.038], [7.509, 4.741, 1.95], [0.872, 8.278, 3.724], [8.206, 3.594, 7.066], [6.011, 9.979, 3.592], [1.826, 9.975, 9.545], [0.799, 2.95, 7.05], [7.68, 7.784, 3.157], [8.022, 9.353, 0.604], [5.883, 2.466, 3.273], [3.272, 8.513, 4.612], [8.277, 6.271, 5.723], [10.068, 0.521, 1.28], [9.156, 0.765, 6.5], [9.724, 3.901, 1.142], [1.38, 8.099, 1.099], [6.325, 3.194, 8.71], [4.347, 8.215, 7.121], [8.17, 3.047, 4.473], [6.316, 7.156, 9.768]], "Si": [[0.836, 4.01, 0.227], [1.15, 5.973, 8.36], [9.775, 10.068, 5.378], [7.849, 6.704, 9.481], [8.936, 5.33, 1.569], [4.244, 2.19, 6.105], [1.916, 9.352, 4.285], [2.085, 8.401, 9.957], [8.687, 0.513, 0.317], [3.284, 4.047, 2.016], [7.105, 4.403, 7.95], [6.245, 8.373, 3.506], [6.613, 6.068, 5.641], [2.983, 4.987, 4.839], [6.582, 3.204, 4.55], [9.182, 7.195, 6.761], [4.239, 7.697, 5.627]], "Ti": [[2.516, 3.471, 7.492], [4.727, 0.962, 3.212], [2.076, 1.773, 4.397]], "Y": [[5.798, 2.308, 0.293], [9.447, 8.488, 2.22], [1.661, 6.442, 2.692], [9.09, 2.007, 2.808], [4.458, 6.549, 8.417], [7.388, 1.456, 7.668], [0.727, 0.948, 7.965], [2.057, 0.943, 1.036], [9.88, 4.126, 5.602], [5.7, 5.732, 2.392], [5.644, 9.154, 0.275]]}}, "structure_relaxed_by_dft": {"cubic_cell_side_angstrom": 10.293, "positions_angstrom": {"N": [[6.131, 5.531, 7.154], [3.616, 5.155, 3.309], [2.667, 5.195, 8.149], [5.779, 7.402, 4.895], [1.987, 4.72, 1.213], [3.698, 2.048, 7.718], [3.125, 3.433, 5.568], [3.907, 1.072, 4.93], [1.198, 0.131, 5.434]], "O": [[8.766, 6.701, 0.519], [4.461, 0.671, 1.316], [1.364, 5.302, 4.706], [9.839, 6.096, 2.613], [9.071, 0.921, 9.111], [8.506, 7.543, 8.174], [3.674, 8.088, 9.949], [9.154, 0.009, 3.876], [1.34, 2.551, 9.919], [5.327, 7.88, 2.212], [6.339, 4.826, 4.529], [7.879, 5.157, 9.154], [4.659, 4.067, 1.161], [3.617, 6.171, 5.789], [9.579, 8.541, 5.986], [2.947, 2.51, 2.614], [1.349, 7.515, 8.758], [6.215, 0.548, 9.309], [0.528, 2.666, 4.093], [0.337, 5.05, 9.359], [2.34, 0.191, 3.13], [5.906, 2.538, 5.942], [7.78, 1.674, 1.08], [0.127, 6.117, 7.024], [7.511, 4.746, 1.913], [0.871, 8.329, 3.691], [8.221, 3.587, 7.082], [5.98, 9.949, 3.624], [1.819, 9.969, 9.487], [0.791, 2.896, 7.075], [7.699, 7.804, 3.18], [8.018, 9.377, 0.624], [5.836, 2.466, 3.309], [3.279, 8.494, 4.57], [8.272, 6.268, 5.722], [10.081, 0.536, 1.283], [9.126, 0.719, 6.502], [9.736, 3.912, 1.101], [1.386, 8.15, 1.072], [6.341, 3.195, 8.721], [4.344, 8.256, 7.079], [8.158, 3.009, 4.482], [6.325, 7.211, 9.707]], "Si": [[0.864, 4.015, 0.215], [1.188, 5.958, 8.325], [9.768, 10.068, 5.355], [7.847, 6.733, 9.446], [8.937, 5.336, 1.516], [4.252, 2.207, 6.138], [1.929, 9.362, 4.292], [2.075, 8.399, 9.921], [8.69, 0.527, 0.337], [3.264, 4.05, 2.043], [7.114, 4.397, 7.949], [6.246, 8.349, 3.501], [6.609, 6.064, 5.649], [2.948, 4.986, 4.871], [6.576, 3.192, 4.572], [9.197, 7.189, 6.74], [4.222, 7.679, 5.609]], "Ti": [[2.498, 3.425, 7.559], [4.712, 0.936, 3.263], [2.106, 1.803, 4.395]], "Y": [[5.821, 2.321, 0.321], [9.447, 8.495, 2.2], [1.671, 6.457, 2.7], [9.123, 2.016, 2.818], [4.459, 6.578, 8.375], [7.353, 1.447, 7.696], [0.667, 0.907, 7.936], [2.081, 0.894, 1.005], [9.888, 4.106, 5.636], [5.681, 5.7, 2.427], [5.632, 9.167, 0.274]]}}, "run_times": ["a learned potential's quench at 7 K/ps in LAMMPS, 4 melts to a run, 4 runs (398 to 401 atoms): 4,079 to 4,093 s each on 4 vCPUs (AMD EPYC).", "a learned potential's quench of 6 small cells in LAMMPS (80 atoms): 233 s on 4 vCPUs (AMD EPYC).", "r²SCAN relaxation, 6 runs (80 to 83 atoms): 23 to 66 s each on 16 vCPUs (AMD EPYC, Intel Xeon).", "r²SCAN single point, 6 runs (80 to 83 atoms): 5 to 14 s each on 16 vCPUs (AMD EPYC, Intel Xeon).", "HSE06 single point, 6 runs (80 to 83 atoms): 12 to 26 s each on 16 vCPUs (AMD EPYC, Intel Xeon)."]}